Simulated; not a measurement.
{"material": "R-3m GeSb₂Te₄(0001) on R3m GeTe(11-20)", "family": "junctions of semiconductors and insulators", "design": {"substrate": "GeTe", "film": "GeSb2Te4", "fit": 1}, "method": "One abrupt interface between two stoichiometric slabs in vacuum, at 0 K, with the film strained to the substrate. Indices are on the axes of each space group's standard setting. Each crystal was relaxed beforehand in r²SCAN+rVV10 in VASP. The learned potential PET-MAD ranked its faces and endings, and with D3 chose the arrangement, and but for magnetic metals and some other magnets set the film's thinning and inner displacements and each slab's far face, which DFT holds as they are. r²SCAN+rVV10 in our DFT code (PAW, 480 eV, dipole correction) relaxed up to 6 Å on each side of the interface, and the same atoms of each slab alone, for up to three pairs of endings. The values are those of the pair with the highest work of separation less the cost of its two cuts, which is the potential's less what the bare slabs gain in DFT. Band edges are those of the unstrained bulk crystals in HSE06, plus any spin–orbit shift, lined up by the atoms' potentials in each slab's middle, and followed to the interface along any field there. The spin–orbit shifts of GeTe and GeSb₂Te₄ are HSE06's own, on that build. They're how far the whole zone's edges move, against the mean potential, when the coupling is turned on.", "check_against_measurements": {"summary": "The valence offsets were compared with published measurements on 103 pairs, whatever face was measured, and the conduction offsets on 40, many of them derived from measured gaps. They were 0.91 and 0.93 eV off (root mean square). Half of the valence offsets were within 0.38 eV, but 19 missed by over 1 eV, and the worst by 3.9 eV. Sorted afterwards, those with a face that is said to be made neutral by a partly filled plane, or with a warning of a field, did no better than predicting no change, and those with a gap of over 6 eV were about 1.2 eV off. The work and the dipole are unchecked. About a fifth of the library was added after this comparison: most of its magnets, ordered alloys and semimetals, every crystal of over 24 atoms, and those with Pr, Nd or a noble gas.", "properties": {"valence offset": {"bar": "missed, with a mean error in a change of 0.92 eV, against a bar of 0.35 and 1.76 for predicting no change", "least_change_taken_as_resolved": "0.95 eV"}, "conduction offset": {"bar": "missed, with a mean error in a change of 0.70 eV, against a bar of 0.35 and 1.42 for predicting no change", "least_change_taken_as_resolved": "0.95 eV"}}}, "known_limit": "Our DFT code often warns that a k-mesh, which is shifted off Γ, lacks the crystal's symmetry. For 107 bulk crystals with that warning, the HSE06 gaps were within 0.1 eV of VASP's. Its effect on the slabs is untested.", "warnings": ["GeSb₂Te₄ is a small ordered cell, which stands for a crystal whose mixed atoms are usually disordered. Its gap and band edges may differ from a random one's by a few tenths of an eV.", "Nothing tests how far the two crystals would react in time, or whether this interface could be grown. Other faces, endings or oxygen contents can give very different values."], "caution": "Some of these results are doubtful; see the notes after them.", "substrate": {"formula": "GeTe", "space_group": "R3m", "lattice_lengths_A": [4.177, 4.177, 10.751], "face": "(11-20)", "cells_in_the_ending": 1, "outer_planes_before_relaxing": "GeTe, GeTe at 2.1 Å", "on_the_relaxed_bare_face": "each element's outermost atom lies at a depth of 0.0 Å for Te and 0.2 Å for Ge", "hse06_gap_eV": 0.6, "r2scan_rvv10_gap_without_spin_orbit_coupling_eV": 0.55, "spin_orbit_coupling_included": true, "bare_ionisation_energy_eV": 4.68, "bare_electron_affinity_eV": 4.08}, "film": {"formula": "GeSb2Te4", "space_group": "R-3m", "lattice_lengths_A": [4.26, 4.26, 41.25], "face": "(0001)", "cells_in_the_ending": 1, "outer_planes_before_relaxing": "Te, Sb at 1.7 Å", "on_the_relaxed_bare_face": "each element's outermost atom lies at a depth of 0.0 Å for Te, 1.7 Å for Sb and 5.4 Å for Ge", "note": "The lattice lengths are the unstrained crystal's, and the bare levels the strained film's.", "hse06_gap_eV": 0.12, "r2scan_rvv10_gap_without_spin_orbit_coupling_eV": 0.31, "spin_orbit_coupling_included": true, "bare_ionisation_energy_eV": 4.58, "bare_electron_affinity_eV": 4.46}, "fit": "5 cells of GeSb₂Te₄(0001) on 3 of GeTe(11-20), with [1-210] along [1-10-1], in 77.8 Å² and 136 atoms; the film is strained by +3.6% and −4.5% in the plane and +0.8% along its normal", "values": {"valence_offset_eV": 0.02, "conduction_offset_eV": -0.46, "work_of_separation_J_per_m2": 0.31, "shortest_distance_across_A": 3.32, "interface_dipole_eV": -0.08, "alignment": "between types I and II, as the two valence edges are nearly level"}, "standard_errors": {}, "definitions": {"valence_offset_eV": "The film's valence edge less the substrate's.", "conduction_offset_eV": "The film's conduction edge less the substrate's.", "work_of_separation_J_per_m2": "The energy to part the interface into two relaxed slabs, with the film still strained.", "shortest_distance_across_A": "The shortest distance between an atom of the substrate and one of the film.", "interface_dipole_eV": "How far joining raises the film's levels against the substrate's, from where a common vacuum level puts them."}, "search": ["the learned potential PET-MAD, with D3's dispersion, relaxed 32 placings, and has a work of separation of 0.31 J/m² for this one", "GeTe ends, before relaxing and in one cell of its face, in GeTe, GeTe at 2.1 Å", "GeSb₂Te₄ ends, before relaxing and in one cell of its face, in Te, Sb at 1.7 Å"], "other_endings": [], "bonding": "shortest distance across 3.32 Å (Te–Ge, the film's atom first); contacts within 1.17 times their covalent radii and 0.7 Å of both atoms' shortest: none", "structure": {"cell_A": [[4.32, 0.0, 0.0], [0.843, 18.006, 0.0], [0.0, 0.0, 64.0]], "symbols": "Ge Te Ge Te Ge Te Ge Te Ge Te Ge Te Ge Te Ge Te Ge Te Ge Te Ge Te Ge Te Ge Te Ge Te Ge Te Ge Te Ge Te Ge Te Ge Te Ge Te Ge Te Ge Te Ge Te Ge Te Ge Te Ge Te Ge Te Ge Te Ge Te Ge Te Ge Te Ge Te Ge Te Te Sb Te Ge Te Sb Te Te Sb Te Ge Te Sb Te Te Sb Te Ge Te Sb Te Te Sb Te Ge Te Sb Te Te Sb Te Ge Te Sb Te Te Sb Te Ge Te Sb Te Te Sb Te Ge Te Sb Te Te Sb Te Ge Te Sb Te Te Sb Te Ge Te Sb Te Te Sb Te Ge Te Sb Te", "substrate_atoms": 66, "positions_from_the_learned_potential_A": [[4.3, 6.07, 7.91], [4.1, 2.76, 7.64], [2.08, 2.94, 9.52], [2.08, 5.78, 9.71], [4.51, 6.08, 11.98], [4.14, 2.79, 11.9], [2.28, 2.99, 13.97], [2.13, 5.79, 13.97], [4.58, 5.99, 16.06], [4.15, 2.79, 16.06], [2.28, 2.99, 18.14], [2.13, 5.79, 18.14], [4.58, 5.99, 20.23], [4.15, 2.79, 20.23], [2.28, 2.99, 22.32], [2.13, 5.79, 22.32], [4.52, 6.08, 24.34], [4.16, 2.8, 24.37], [2.1, 2.96, 26.7], [2.08, 5.8, 26.62], [4.31, 6.1, 28.47], [4.16, 2.79, 28.55], [4.58, 12.07, 7.91], [4.39, 8.76, 7.64], [2.36, 8.94, 9.52], [2.36, 11.78, 9.71], [4.79, 12.08, 11.98], [4.42, 8.8, 11.9], [2.56, 8.99, 13.97], [2.41, 11.8, 13.97], [4.86, 11.99, 16.06], [4.43, 8.8, 16.06], [2.56, 8.99, 18.14], [2.41, 11.8, 18.14], [4.86, 11.99, 20.23], [4.43, 8.8, 20.23], [2.56, 8.99, 22.32], [2.41, 11.8, 22.32], [4.78, 12.07, 24.34], [4.43, 8.8, 24.39], [2.38, 8.96, 26.72], [2.37, 11.8, 26.58], [4.58, 12.11, 28.43], [4.43, 8.8, 28.6], [4.02, 0.07, 7.91], [4.67, 14.76, 7.64], [2.64, 14.94, 9.52], [2.65, 17.79, 9.71], [4.23, 0.08, 11.98], [4.7, 14.8, 11.9], [2.84, 14.99, 13.97], [2.7, 17.8, 13.97], [5.14, 17.99, 16.06], [4.71, 14.8, 16.06], [2.84, 14.99, 18.14], [2.7, 17.8, 18.14], [5.14, 17.99, 20.23], [4.71, 14.8, 20.23], [2.84, 14.99, 22.32], [2.7, 17.8, 22.32], [4.25, 0.07, 24.34], [4.68, 14.8, 24.4], [2.62, 14.94, 26.69], [2.66, 17.79, 26.65], [4.05, 0.09, 28.49], [4.61, 14.78, 28.57], [4.16, 7.53, 56.36], [1.95, 8.72, 54.66], [4.11, 9.88, 52.64], [4.36, 7.44, 50.98], [2.15, 8.62, 49.28], [2.34, 6.22, 47.25], [4.45, 7.4, 45.55], [2.05, 8.67, 42.54], [4.14, 9.86, 40.84], [4.36, 7.44, 38.82], [2.11, 8.64, 37.12], [2.39, 6.19, 35.47], [4.54, 7.37, 33.42], [2.33, 8.53, 31.74], [2.26, 3.93, 56.36], [4.37, 5.12, 54.66], [2.22, 6.27, 52.64], [2.47, 3.84, 50.98], [0.25, 5.02, 49.28], [0.45, 2.61, 47.25], [2.56, 3.8, 45.55], [4.48, 5.07, 42.54], [2.24, 6.26, 40.84], [2.46, 3.84, 38.82], [4.54, 5.04, 37.12], [0.5, 2.61, 35.43], [2.63, 3.79, 33.42], [0.47, 4.99, 31.68], [0.37, 0.33, 56.36], [2.47, 1.52, 54.66], [0.32, 2.67, 52.64], [0.57, 0.24, 50.98], [2.68, 1.42, 49.28], [3.71, 17.02, 47.25], [0.66, 0.2, 45.55], [2.58, 1.47, 42.54], [0.35, 2.66, 40.84], [0.57, 0.24, 38.82], [2.64, 1.44, 37.12], [3.74, 17.0, 35.46], [0.76, 0.15, 33.43], [2.82, 1.33, 31.73], [3.63, 14.73, 56.36], [1.42, 15.92, 54.66], [3.59, 17.08, 52.64], [3.84, 14.64, 50.98], [1.62, 15.83, 49.28], [1.82, 13.42, 47.25], [3.93, 14.6, 45.55], [1.53, 15.87, 42.54], [3.61, 17.07, 40.84], [3.83, 14.64, 38.82], [1.59, 15.84, 37.12], [1.89, 13.4, 35.46], [4.03, 14.59, 33.43], [1.88, 15.76, 31.74], [1.73, 11.13, 56.36], [3.84, 12.32, 54.66], [1.69, 13.48, 52.64], [1.94, 11.04, 50.98], [4.05, 12.23, 49.28], [4.24, 9.82, 47.25], [2.03, 11.0, 45.55], [3.95, 12.27, 42.54], [1.72, 13.46, 40.84], [1.94, 11.04, 38.82], [4.01, 12.24, 37.12], [4.29, 9.81, 35.45], [2.11, 10.96, 33.45], [4.24, 12.15, 31.72]], "relaxed_positions_A": [[4.3, 6.07, 7.91], [4.1, 2.76, 7.64], [2.08, 2.94, 9.52], [2.08, 5.78, 9.71], [4.51, 6.08, 11.98], [4.14, 2.79, 11.9], [2.28, 2.99, 13.97], [2.13, 5.79, 13.97], [4.58, 5.99, 16.06], [4.15, 2.79, 16.06], [2.28, 2.99, 18.14], [2.13, 5.79, 18.14], [4.58, 5.99, 20.23], [4.15, 2.79, 20.23], [2.28, 2.99, 22.32], [2.13, 5.79, 22.32], [4.51, 6.08, 24.32], [4.14, 2.79, 24.4], [2.09, 2.95, 26.67], [2.06, 5.8, 26.59], [4.29, 6.12, 28.43], [4.14, 2.8, 28.54], [4.58, 12.07, 7.91], [4.39, 8.76, 7.64], [2.36, 8.94, 9.52], [2.36, 11.78, 9.71], [4.79, 12.08, 11.98], [4.42, 8.8, 11.9], [2.56, 8.99, 13.97], [2.41, 11.8, 13.97], [4.86, 11.99, 16.06], [4.43, 8.8, 16.06], [2.56, 8.99, 18.14], [2.41, 11.8, 18.14], [4.86, 11.99, 20.23], [4.43, 8.8, 20.23], [2.56, 8.99, 22.32], [2.41, 11.8, 22.32], [4.77, 12.07, 24.31], [4.41, 8.79, 24.41], [2.38, 8.95, 26.68], [2.35, 11.8, 26.55], [4.55, 12.11, 28.39], [4.4, 8.8, 28.57], [4.02, 0.07, 7.91], [4.67, 14.76, 7.64], [2.64, 14.94, 9.52], [2.65, 17.79, 9.71], [4.23, 0.08, 11.98], [4.7, 14.8, 11.9], [2.84, 14.99, 13.97], [2.7, 17.8, 13.97], [5.14, 17.99, 16.06], [4.71, 14.8, 16.06], [2.84, 14.99, 18.14], [2.7, 17.8, 18.14], [5.14, 17.99, 20.23], [4.71, 14.8, 20.23], [2.84, 14.99, 22.32], [2.7, 17.8, 22.32], [4.24, 0.08, 24.32], [4.66, 14.79, 24.41], [2.6, 14.94, 26.65], [2.64, 17.8, 26.62], [4.04, 0.12, 28.47], [4.58, 14.77, 28.55], [4.16, 7.53, 56.37], [1.95, 8.72, 54.67], [4.11, 9.87, 52.64], [4.36, 7.44, 50.98], [2.15, 8.62, 49.28], [2.34, 6.21, 47.26], [4.45, 7.4, 45.55], [2.05, 8.67, 42.55], [4.14, 9.86, 40.84], [4.36, 7.44, 38.82], [2.11, 8.64, 37.12], [2.38, 6.2, 35.45], [4.54, 7.36, 33.41], [2.33, 8.53, 31.71], [2.26, 3.93, 56.37], [4.37, 5.12, 54.67], [2.21, 6.27, 52.64], [2.46, 3.84, 50.98], [0.25, 5.02, 49.28], [0.44, 2.61, 47.26], [2.55, 3.8, 45.55], [4.47, 5.07, 42.55], [2.24, 6.26, 40.84], [2.46, 3.84, 38.82], [4.53, 5.04, 37.12], [0.5, 2.61, 35.41], [2.62, 3.77, 33.4], [0.47, 4.99, 31.66], [0.36, 0.33, 56.37], [2.47, 1.52, 54.67], [0.32, 2.67, 52.64], [0.57, 0.24, 50.98], [2.68, 1.42, 49.28], [3.71, 17.02, 47.26], [0.66, 0.19, 45.55], [2.58, 1.47, 42.55], [0.34, 2.66, 40.84], [0.56, 0.24, 38.82], [2.64, 1.44, 37.12], [3.73, 17.01, 35.45], [0.76, 0.14, 33.44], [2.81, 1.33, 31.71], [3.63, 14.73, 56.37], [1.42, 15.92, 54.67], [3.58, 17.08, 52.64], [3.83, 14.64, 50.98], [1.62, 15.82, 49.28], [1.81, 13.42, 47.26], [3.92, 14.6, 45.55], [1.52, 15.87, 42.55], [3.61, 17.06, 40.84], [3.83, 14.64, 38.82], [1.58, 15.84, 37.12], [1.88, 13.4, 35.43], [4.02, 14.57, 33.41], [1.87, 15.77, 31.7], [1.73, 11.13, 56.37], [3.84, 12.32, 54.67], [1.69, 13.48, 52.64], [1.94, 11.04, 50.98], [4.04, 12.22, 49.28], [4.24, 9.81, 47.26], [2.03, 11.0, 45.55], [3.95, 12.27, 42.55], [1.71, 13.46, 40.84], [1.93, 11.04, 38.82], [4.01, 12.24, 37.12], [4.28, 9.81, 35.43], [2.1, 10.94, 33.44], [4.24, 12.15, 31.7]], "largest_force_eV_per_A": 0.026}, "notes_on_the_results": {"warnings": ["Spin–orbit coupling may close or invert GeSb₂Te₄'s gap, so its edges may be out by a few tenths of an eV.", "The comparison with measurements had no search of the whole zone, and took every spin–orbit shift from r²SCAN, so it doesn't test how the edges of GeTe and GeSb₂Te₄ are found here."]}, "run_times": ["structure search with the learned potential PET-MAD and D3 (136 atoms): 194 s on 16 vCPUs (AMD EPYC).", "r²SCAN+rVV10 potentials and edges of a bulk crystal in our DFT code, 2 runs (2 to 7 atoms): 11 to 18 s each on 16 vCPUs (AMD EPYC, Intel Xeon).", "HSE06 band edges of a bulk crystal in our DFT code, 2 runs (2 to 7 atoms): 11 to 31 s each on 16 vCPUs (AMD EPYC).", "r²SCAN+rVV10 relaxation of a slab in our DFT code, 3 runs (66 to 136 atoms): 139 to 592 s each on 16 vCPUs (AMD EPYC).", "r²SCAN+rVV10 single point of a slab in our DFT code, 3 runs (66 to 136 atoms): 98 to 351 s each on 16 vCPUs (AMD EPYC, Intel Xeon).", "HSE06 band edges of GeTe, at listed points and over the zone, in our DFT code (2 atoms): 11 s on 16 vCPUs (AMD EPYC).", "HSE06 band edges of GeTe over the zone, without and with spin–orbit coupling, each started from r²SCAN, in our DFT code (2 atoms): 110 s on 16 vCPUs (Intel Xeon).", "HSE06 band edges of GeSb₂Te₄, at listed points and over the zone, in our DFT code (7 atoms): 35 s on 16 vCPUs (Intel Xeon).", "HSE06 band edges of GeSb₂Te₄ over the zone, without and with spin–orbit coupling, each started from r²SCAN, in our DFT code (7 atoms): 131 s on 16 vCPUs (Intel Xeon)."]}